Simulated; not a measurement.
{"material": "P6/mmm MgB₂(10-11) on P4₂/mnm TiO₂(100)", "family": "metals on semiconductors and insulators", "design": {"substrate": "TiO2", "film": "MgB2", "fit": 1}, "method": "One abrupt interface between two stoichiometric slabs in vacuum, at 0 K, with the film strained to the substrate. Each crystal was relaxed beforehand in r²SCAN+rVV10 in VASP. The learned potential PET-MAD ranked its faces and endings, and with D3 chose the arrangement, and but for a ferromagnet set the film's thinning and inner displacements and each slab's far face, which DFT holds as they are. r²SCAN+rVV10 in our DFT code (PAW, 480 eV, dipole correction) relaxed up to 6 Å on each side of the interface, and the same atoms of each slab alone, for up to three pairs of endings. The values are those of the pair with the highest work of separation less what its two cuts cost in the potential. Band edges are those of the unstrained bulk crystals in HSE06, plus any spin–orbit shift from r²SCAN in VASP, lined up by the atoms' potentials in each slab's middle, and followed to the interface along any field there.", "check_against_measurements": {"summary": "The barriers were compared with published measurements on 249 pairs, whatever face was measured and with a pair's two barriers related by its measured gap, and were 0.45 eV off for electrons and 0.53 for holes (root mean square), with the largest misses on wide gaps. Their differences between two substrates under one metal beat predicting none, though for electrons only narrowly without the gaps of over 5 eV, but those between two metals on one substrate didn't: they were 0.44 eV off against 0.38, though 70% of those measured at 0.2 eV or more had the right sign. The works were compared with those of 62 pairs, mostly from liquid drops on ceramics or glass and then raised by 28% (the median by which the solid metals' calculated surface energies exceed their liquids' measured surface tensions), and were 0.76 J/m² too high on average, most of all on nitrides, SiC and diamond, and their differences were worse than predicting none (1.04 against 0.54 J/m²). The dipole is unchecked. Where two metals' barriers were calculated to differ by 0.65 eV or more, the measured difference was typically a third of that, so a ranking of metals is the calculation's, and may not hold in real contacts. The 25 electron barriers that were calculated at 0.6 eV or less, with 1.5 eV or more for holes, were 0.5 eV too low on average. About a fifth of the library was added after this comparison: most of its magnets, ordered alloys and semimetals, every crystal of over 24 atoms, and those with Pr, Nd or a noble gas. Eleven electron barriers with those metals, seven of them Cr's, were then 0.77 eV off, or 0.43 without Cr on BN, which was 2.2 eV too low. Three more were stopped unfinished.", "properties": {"electron barrier": {"bar": "missed, with an error in a change of substrate of 0.63 eV, against a bar of 0.40 and 1.31 for predicting no change", "least_change_taken_as_resolved": "0.65 eV"}, "hole barrier": {"bar": "missed, with an error in a change of substrate of 0.80 eV, against a bar of 0.40 and 1.71 for predicting no change", "least_change_taken_as_resolved": "0.8 eV"}}, "failed": {"a barrier's change between two metals on one substrate": "an error of 0.44 eV, against a bar of 0.40 and 0.38 for predicting no change", "work of separation": "an error in a change of 1.04 J/m², against a bar of 0.45 and 0.54 for predicting no change"}}, "known_limit": "Against measurements of liquid metals on crystals with a gap, this method's works of separation did worse than predicting no change. They are those of ideal, clean faces, and can be many times the measured ones, above all on diamond, SiC and nitrides.", "warnings": ["Nothing tests whether the two crystals would react, or whether this interface could be grown. Other faces, endings or oxygen contents can give very different values."], "caution": "Some of these results are doubtful; see the notes after them.", "substrate": {"formula": "TiO2", "space_group": "P4_2/mnm", "lattice_lengths_A": [4.587, 4.587, 2.957], "face": "(100)", "cells_in_the_ending": 1, "outer_planes_before_relaxing": "O, Ti at 0.9 Å, O at 1.8 Å, O at 2.3 Å", "hse06_gap_eV": 3.37, "spin_orbit_coupling_included": false, "bare_ionisation_energy_eV": 8.38, "bare_electron_affinity_eV": 5.0}, "film": {"formula": "MgB2", "space_group": "P6/mmm", "lattice_lengths_A": [3.068, 3.068, 3.491], "face": "(10-11)", "cells_in_the_ending": 1, "outer_planes_before_relaxing": "B, Mg at 0.4 Å, B at 0.7 Å, B at 2.1 Å", "bare_work_function_eV": 3.61}, "fit": "6 cells of MgB₂(10-11) on 6 of TiO₂(100), with [10-1-2] along [001], in 81.4 Å² and 252 atoms; the film is strained by +1.1% and −0.3% in the plane and −0.3% along its normal", "values": {"electron_barrier_eV": 0.45, "hole_barrier_eV": 2.92, "work_of_separation_J_per_m2": 1.51, "shortest_distance_across_A": 1.42, "interface_dipole_eV": -1.84}, "standard_errors": {"electron_barrier_eV": 0.2, "hole_barrier_eV": 0.2}, "definitions": {"electron_barrier_eV": "The substrate's conduction edge less the Fermi level.", "hole_barrier_eV": "The Fermi level less the substrate's valence edge.", "work_of_separation_J_per_m2": "The energy to part the interface into two relaxed slabs, with the film still strained.", "shortest_distance_across_A": "The shortest distance between an atom of the substrate and one of the film.", "interface_dipole_eV": "How far joining raises the film's levels against the substrate's, from where a common vacuum level puts them.", "standard_errors": "Rough allowances for tied endings, a field in a slab or charge in r²SCAN's bands. They aren't statistical, and leave out the method's own error."}, "search": ["the learned potential PET-MAD, with D3's dispersion, relaxed 32 placings, and has a work of separation of 1.92 J/m² for this one", "TiO₂ ends, before relaxing and in one cell of its face, in O, Ti at 0.9 Å, O at 1.8 Å, O at 2.3 Å", "MgB₂ ends, before relaxing and in one cell of its face, in B, Mg at 0.4 Å, B at 0.7 Å, B at 2.1 Å"], "other_endings": [], "bonding": "shortest distance across 1.42 Å (B–O, the film's atom first); contacts within 1.17 times their covalent radii and 0.7 Å of both atoms' shortest: B–O 4.9 per nm² at 1.42–1.56 Å, Mg–O 7.4 per nm² at 1.98–2.23 Å, B–Ti 2.5 per nm² at 2.19–2.42 Å", "structure": {"cell_A": [[8.872, 0.0, 0.0], [0.0, 9.175, 0.0], [0.0, 0.0, 44.8]], "symbols": "O Ti O O Ti O O Ti O O Ti O O Ti O O Ti O O Ti O O Ti O O Ti O O Ti O O Ti O O Ti O O Ti O O Ti O O Ti O O Ti O O Ti O O Ti O O Ti O O Ti O O Ti O O Ti O O Ti O O Ti O O Ti O O Ti O O Ti O O Ti O O Ti O O Ti O O Ti O O Ti O O Ti O O Ti O O Ti O O Ti O O Ti O O Ti O O Ti O O Ti O O Ti O O Ti O O Ti O O Ti O O Ti O O Ti O O Ti O O Ti O B Mg B B Mg B B Mg B B Mg B B Mg B B Mg B B Mg B B Mg B B Mg B B Mg B B Mg B B Mg B B Mg B B Mg B B Mg B B Mg B B Mg B B Mg B B Mg B B Mg B B Mg B B Mg B B Mg B B Mg B B Mg B B Mg B B Mg B B Mg B B Mg B B Mg B B Mg B B Mg B B Mg B B Mg B B Mg B B Mg B", "substrate_atoms": 144, "positions_from_the_learned_potential_A": [[8.87, 1.71, 7.25], [1.48, 2.21, 8.22], [0.0, 3.41, 9.01], [1.48, 1.0, 9.59], [8.86, 9.14, 10.47], [1.48, 3.74, 11.36], [0.0, 1.45, 11.88], [1.48, 2.29, 12.78], [0.0, 3.19, 13.68], [1.48, 0.9, 14.18], [0.0, 0.0, 15.07], [1.48, 3.69, 15.97], [0.0, 1.4, 16.47], [1.48, 2.29, 17.37], [0.0, 3.19, 18.27], [1.48, 0.9, 18.76], [0.0, 0.0, 19.66], [1.49, 3.71, 20.59], [0.04, 1.36, 21.12], [1.54, 2.31, 21.94], [8.84, 3.24, 22.77], [1.6, 1.09, 23.44], [0.01, 0.2, 23.88], [1.14, 3.71, 25.3], [8.87, 6.3, 7.25], [1.48, 6.8, 8.22], [0.0, 8.0, 9.01], [1.48, 5.59, 9.59], [8.86, 4.55, 10.47], [1.48, 8.33, 11.36], [0.0, 6.04, 11.88], [1.48, 6.88, 12.78], [0.0, 7.78, 13.68], [1.48, 5.49, 14.18], [0.0, 4.59, 15.07], [1.48, 8.28, 15.97], [0.0, 5.98, 16.47], [1.48, 6.88, 17.37], [0.0, 7.78, 18.27], [1.48, 5.49, 18.76], [0.0, 4.59, 19.66], [1.47, 8.29, 20.62], [8.87, 5.95, 21.18], [1.56, 6.99, 22.03], [0.01, 7.83, 22.94], [1.5, 5.61, 23.64], [8.85, 4.46, 24.07], [1.03, 0.12, 25.51], [2.96, 1.71, 7.25], [4.43, 2.21, 8.22], [2.96, 3.41, 9.01], [4.44, 1.0, 9.59], [2.95, 9.14, 10.47], [4.44, 3.74, 11.36], [2.96, 1.45, 11.88], [4.44, 2.29, 12.78], [2.96, 3.19, 13.68], [4.44, 0.9, 14.18], [2.96, 0.0, 15.07], [4.44, 3.69, 15.97], [2.96, 1.4, 16.47], [4.44, 2.29, 17.37], [2.96, 3.19, 18.27], [4.44, 0.9, 18.76], [2.96, 0.0, 19.66], [4.42, 3.72, 20.62], [2.98, 1.42, 21.1], [4.4, 2.34, 21.99], [2.98, 3.25, 23.01], [4.45, 1.05, 23.58], [2.99, 0.39, 24.89], [4.81, 4.58, 25.67], [2.96, 6.3, 7.25], [4.43, 6.8, 8.22], [2.96, 8.0, 9.01], [4.44, 5.59, 9.59], [2.95, 4.55, 10.47], [4.44, 8.33, 11.36], [2.96, 6.04, 11.88], [4.44, 6.88, 12.78], [2.96, 7.78, 13.68], [4.44, 5.49, 14.18], [2.96, 4.59, 15.07], [4.44, 8.28, 15.97], [2.96, 5.98, 16.47], [4.44, 6.88, 17.37], [2.96, 7.78, 18.27], [4.44, 5.49, 18.76], [2.96, 4.59, 19.66], [4.44, 8.28, 20.59], [2.93, 5.99, 21.12], [4.35, 6.92, 21.98], [2.97, 7.78, 22.92], [4.38, 5.54, 23.46], [2.89, 4.6, 24.36], [4.66, 8.31, 25.49], [5.91, 1.71, 7.25], [7.39, 2.21, 8.22], [5.92, 3.41, 9.01], [7.39, 1.0, 9.59], [5.91, 9.14, 10.47], [7.39, 3.74, 11.36], [5.92, 1.45, 11.88], [7.39, 2.29, 12.78], [5.91, 3.19, 13.68], [7.39, 0.9, 14.18], [5.91, 0.0, 15.07], [7.39, 3.69, 15.97], [5.91, 1.4, 16.47], [7.39, 2.29, 17.37], [5.91, 3.19, 18.27], [7.39, 0.9, 18.76], [5.91, 0.0, 19.66], [7.39, 3.69, 20.54], [5.85, 1.41, 21.07], [7.37, 2.25, 21.77], [5.92, 3.27, 22.82], [7.3, 1.04, 23.24], [5.87, 9.14, 24.05], [7.37, 3.56, 25.08], [5.91, 6.3, 7.25], [7.39, 6.8, 8.22], [5.92, 8.0, 9.01], [7.39, 5.59, 9.59], [5.91, 4.55, 10.47], [7.39, 8.33, 11.36], [5.92, 6.04, 11.88], [7.39, 6.88, 12.78], [5.91, 7.78, 13.68], [7.39, 5.49, 14.18], [5.91, 4.59, 15.07], [7.39, 8.28, 15.97], [5.91, 5.98, 16.47], [7.39, 6.88, 17.37], [5.91, 7.78, 18.27], [7.39, 5.49, 18.76], [5.91, 4.59, 19.66], [7.4, 8.28, 20.62], [5.94, 5.95, 21.15], [7.41, 6.83, 21.86], [5.91, 7.8, 22.89], [7.37, 5.66, 23.57], [5.94, 4.61, 24.04], [7.44, 8.97, 25.2], [8.36, 0.21, 37.55], [6.35, 1.74, 37.41], [8.81, 1.74, 37.21], [1.03, 1.73, 35.64], [7.9, 0.2, 35.2], [5.94, 1.73, 34.96], [7.01, 1.73, 33.54], [0.64, 1.73, 33.17], [7.56, 0.2, 32.85], [8.64, 0.2, 31.44], [6.71, 1.73, 31.13], [0.31, 1.73, 30.73], [5.87, 0.2, 29.41], [8.34, 0.22, 29.02], [6.42, 1.73, 28.72], [7.37, 1.72, 27.18], [5.37, 0.26, 27.12], [7.63, 0.12, 26.57], [8.36, 3.27, 37.55], [6.35, 4.8, 37.41], [8.81, 4.8, 37.21], [1.03, 4.79, 35.64], [7.9, 3.26, 35.2], [5.94, 4.79, 34.96], [7.01, 4.79, 33.54], [0.64, 4.79, 33.17], [7.56, 3.26, 32.85], [8.64, 3.26, 31.44], [6.7, 4.78, 31.12], [0.34, 4.79, 30.75], [5.85, 3.25, 29.38], [8.34, 3.24, 29.01], [6.37, 4.77, 28.71], [7.49, 4.79, 27.32], [5.38, 3.15, 27.0], [7.61, 3.29, 26.47], [3.93, 1.74, 37.55], [1.91, 3.27, 37.41], [4.37, 3.27, 37.21], [5.46, 3.26, 35.64], [3.46, 1.73, 35.2], [1.5, 3.26, 34.96], [2.58, 3.26, 33.54], [5.08, 3.26, 33.17], [3.12, 1.73, 32.85], [4.2, 1.73, 31.44], [2.26, 3.26, 31.09], [4.75, 3.26, 30.76], [1.38, 1.73, 29.3], [3.85, 1.74, 29.07], [1.92, 3.27, 28.61], [3.05, 3.25, 27.26], [1.07, 1.85, 26.66], [3.46, 1.73, 26.59], [8.36, 6.33, 37.55], [6.35, 7.85, 37.41], [8.81, 7.85, 37.21], [1.03, 7.85, 35.64], [7.9, 6.32, 35.2], [5.94, 7.85, 34.96], [7.01, 7.85, 33.54], [0.64, 7.85, 33.17], [7.56, 6.31, 32.85], [8.64, 6.32, 31.44], [6.7, 7.84, 31.13], [0.33, 7.85, 30.75], [5.83, 6.3, 29.38], [8.35, 6.31, 29.11], [6.38, 7.84, 28.73], [7.49, 7.78, 27.37], [5.55, 6.3, 26.93], [7.92, 6.29, 26.82], [3.93, 4.8, 37.55], [1.91, 6.33, 37.41], [4.37, 6.33, 37.21], [5.46, 6.32, 35.64], [3.46, 4.79, 35.2], [1.5, 6.32, 34.96], [2.58, 6.32, 33.54], [5.08, 6.32, 33.17], [3.12, 4.78, 32.85], [4.2, 4.79, 31.44], [2.27, 6.32, 31.1], [4.74, 6.31, 30.76], [1.43, 4.8, 29.33], [3.89, 4.8, 29.06], [1.98, 6.34, 28.6], [3.09, 6.34, 27.09], [1.11, 4.84, 26.95], [3.61, 4.76, 26.62], [3.93, 7.85, 37.55], [1.91, 0.21, 37.41], [4.37, 0.21, 37.21], [5.46, 0.2, 35.64], [3.46, 7.85, 35.2], [1.5, 0.2, 34.96], [2.58, 0.2, 33.54], [5.08, 0.2, 33.17], [3.12, 7.84, 32.85], [4.2, 7.84, 31.44], [2.25, 0.2, 31.1], [4.75, 0.2, 30.76], [1.42, 7.85, 29.32], [3.89, 7.84, 29.05], [1.92, 0.21, 28.63], [3.03, 0.22, 27.3], [1.08, 7.84, 26.85], [3.59, 7.94, 26.54]], "relaxed_positions_A": [[8.87, 1.71, 7.25], [1.48, 2.21, 8.22], [0.0, 3.41, 9.01], [1.48, 1.0, 9.59], [8.86, 9.14, 10.47], [1.48, 3.74, 11.36], [0.0, 1.45, 11.88], [1.48, 2.29, 12.78], [0.0, 3.19, 13.68], [1.48, 0.9, 14.18], [0.0, 0.0, 15.07], [1.48, 3.69, 15.97], [0.0, 1.4, 16.47], [1.48, 2.29, 17.37], [0.0, 3.19, 18.27], [1.48, 0.9, 18.76], [0.0, 0.0, 19.66], [1.49, 3.7, 20.57], [0.04, 1.36, 21.1], [1.56, 2.31, 21.95], [8.85, 3.26, 22.75], [1.58, 1.09, 23.46], [0.03, 0.17, 23.91], [1.16, 3.76, 25.28], [8.87, 6.3, 7.25], [1.48, 6.8, 8.22], [0.0, 8.0, 9.01], [1.48, 5.59, 9.59], [8.86, 4.55, 10.47], [1.48, 8.33, 11.36], [0.0, 6.04, 11.88], [1.48, 6.88, 12.78], [0.0, 7.78, 13.68], [1.48, 5.49, 14.18], [0.0, 4.59, 15.07], [1.48, 8.28, 15.97], [0.0, 5.98, 16.47], [1.48, 6.88, 17.37], [0.0, 7.78, 18.27], [1.48, 5.49, 18.76], [0.0, 4.59, 19.66], [1.47, 8.27, 20.6], [8.87, 5.93, 21.18], [1.56, 6.97, 22.02], [0.02, 7.82, 22.94], [1.51, 5.6, 23.59], [8.87, 4.49, 24.03], [1.04, 0.08, 25.53], [2.96, 1.71, 7.25], [4.43, 2.21, 8.22], [2.96, 3.41, 9.01], [4.44, 1.0, 9.59], [2.95, 9.14, 10.47], [4.44, 3.74, 11.36], [2.96, 1.45, 11.88], [4.44, 2.29, 12.78], [2.96, 3.19, 13.68], [4.44, 0.9, 14.18], [2.96, 0.0, 15.07], [4.44, 3.69, 15.97], [2.96, 1.4, 16.47], [4.44, 2.29, 17.37], [2.96, 3.19, 18.27], [4.44, 0.9, 18.76], [2.96, 0.0, 19.66], [4.43, 3.71, 20.6], [2.99, 1.39, 21.09], [4.4, 2.33, 22.01], [2.97, 3.26, 23.02], [4.46, 1.05, 23.57], [3.03, 0.42, 24.91], [4.79, 4.6, 25.69], [2.96, 6.3, 7.25], [4.43, 6.8, 8.22], [2.96, 8.0, 9.01], [4.44, 5.59, 9.59], [2.95, 4.55, 10.47], [4.44, 8.33, 11.36], [2.96, 6.04, 11.88], [4.44, 6.88, 12.78], [2.96, 7.78, 13.68], [4.44, 5.49, 14.18], [2.96, 4.59, 15.07], [4.44, 8.28, 15.97], [2.96, 5.98, 16.47], [4.44, 6.88, 17.37], [2.96, 7.78, 18.27], [4.44, 5.49, 18.76], [2.96, 4.59, 19.66], [4.44, 8.26, 20.58], [2.93, 5.98, 21.12], [4.34, 6.92, 22.0], [2.96, 7.78, 22.91], [4.39, 5.54, 23.45], [2.9, 4.58, 24.39], [4.6, 8.28, 25.46], [5.91, 1.71, 7.25], [7.39, 2.21, 8.22], [5.92, 3.41, 9.01], [7.39, 1.0, 9.59], [5.91, 9.14, 10.47], [7.39, 3.74, 11.36], [5.92, 1.45, 11.88], [7.39, 2.29, 12.78], [5.91, 3.19, 13.68], [7.39, 0.9, 14.18], [5.91, 0.0, 15.07], [7.39, 3.69, 15.97], [5.91, 1.4, 16.47], [7.39, 2.29, 17.37], [5.91, 3.19, 18.27], [7.39, 0.9, 18.76], [5.91, 0.0, 19.66], [7.39, 3.67, 20.52], [5.85, 1.39, 21.06], [7.38, 2.25, 21.77], [5.93, 3.28, 22.82], [7.31, 1.01, 23.25], [5.86, 9.15, 24.06], [7.4, 3.57, 25.08], [5.91, 6.3, 7.25], [7.39, 6.8, 8.22], [5.92, 8.0, 9.01], [7.39, 5.59, 9.59], [5.91, 4.55, 10.47], [7.39, 8.33, 11.36], [5.92, 6.04, 11.88], [7.39, 6.88, 12.78], [5.91, 7.78, 13.68], [7.39, 5.49, 14.18], [5.91, 4.59, 15.07], [7.39, 8.28, 15.97], [5.91, 5.98, 16.47], [7.39, 6.88, 17.37], [5.91, 7.78, 18.27], [7.39, 5.49, 18.76], [5.91, 4.59, 19.66], [7.4, 8.27, 20.6], [5.94, 5.95, 21.13], [7.39, 6.84, 21.85], [5.91, 7.8, 22.89], [7.36, 5.65, 23.56], [5.93, 4.6, 24.05], [7.42, 8.95, 25.22], [8.37, 0.21, 37.66], [6.35, 1.74, 37.52], [8.82, 1.74, 37.31], [1.04, 1.73, 35.75], [7.91, 0.21, 35.31], [5.94, 1.74, 35.07], [7.02, 1.73, 33.64], [0.65, 1.74, 33.28], [7.57, 0.2, 32.95], [8.65, 0.2, 31.55], [6.7, 1.74, 31.2], [0.32, 1.74, 30.81], [5.86, 0.21, 29.45], [8.33, 0.22, 29.07], [6.4, 1.73, 28.77], [7.33, 1.71, 27.2], [5.37, 0.24, 27.13], [7.59, 0.12, 26.59], [8.37, 3.27, 37.66], [6.35, 4.8, 37.52], [8.82, 4.8, 37.31], [1.04, 4.79, 35.75], [7.91, 3.27, 35.31], [5.94, 4.79, 35.07], [7.02, 4.79, 33.64], [0.65, 4.79, 33.28], [7.57, 3.26, 32.95], [8.65, 3.26, 31.55], [6.7, 4.79, 31.2], [0.33, 4.79, 30.82], [5.85, 3.25, 29.42], [8.33, 3.24, 29.07], [6.35, 4.79, 28.77], [7.47, 4.78, 27.32], [5.38, 3.16, 27.02], [7.58, 3.28, 26.47], [3.94, 1.74, 37.66], [1.92, 3.27, 37.52], [4.38, 3.27, 37.31], [5.47, 3.26, 35.75], [3.47, 1.74, 35.31], [1.51, 3.26, 35.07], [2.58, 3.26, 33.64], [5.09, 3.26, 33.28], [3.13, 1.73, 32.95], [4.21, 1.73, 31.55], [2.26, 3.27, 31.18], [4.74, 3.27, 30.85], [1.37, 1.73, 29.37], [3.86, 1.74, 29.13], [1.9, 3.26, 28.66], [3.04, 3.25, 27.3], [1.07, 1.8, 26.74], [3.46, 1.73, 26.62], [8.37, 6.33, 37.66], [6.35, 7.86, 37.52], [8.82, 7.86, 37.31], [1.04, 7.85, 35.75], [7.91, 6.32, 35.31], [5.94, 7.85, 35.07], [7.02, 7.85, 33.64], [0.65, 7.85, 33.28], [7.57, 6.32, 32.95], [8.65, 6.32, 31.55], [6.7, 7.85, 31.21], [0.33, 7.86, 30.82], [5.82, 6.31, 29.42], [8.36, 6.31, 29.17], [6.35, 7.83, 28.79], [7.47, 7.79, 27.4], [5.53, 6.3, 26.92], [7.88, 6.29, 26.89], [3.94, 4.8, 37.66], [1.92, 6.33, 37.52], [4.38, 6.33, 37.31], [5.47, 6.32, 35.75], [3.47, 4.79, 35.31], [1.51, 6.32, 35.07], [2.58, 6.32, 33.64], [5.09, 6.32, 33.28], [3.13, 4.79, 32.95], [4.21, 4.79, 31.55], [2.26, 6.32, 31.19], [4.73, 6.32, 30.85], [1.42, 4.8, 29.39], [3.88, 4.8, 29.11], [1.96, 6.34, 28.65], [3.08, 6.35, 27.13], [1.1, 4.81, 26.99], [3.58, 4.77, 26.65], [3.94, 7.86, 37.66], [1.92, 0.21, 37.52], [4.38, 0.21, 37.31], [5.47, 0.21, 35.75], [3.47, 7.85, 35.31], [1.51, 0.21, 35.07], [2.58, 0.21, 33.64], [5.09, 0.21, 33.28], [3.13, 7.85, 32.95], [4.21, 7.85, 31.55], [2.26, 0.2, 31.18], [4.75, 0.2, 30.85], [1.42, 7.85, 29.39], [3.88, 7.85, 29.11], [1.92, 0.22, 28.69], [3.04, 0.21, 27.32], [1.08, 7.84, 26.91], [3.58, 7.92, 26.58]], "largest_force_eV_per_A": 0.056}, "notes_on_the_results": {"warnings": ["The Fermi level has reached r²SCAN's own conduction band, whose carriers hold it back, so the barriers are less sure. The edges are read just behind the relaxed atoms."]}, "run_times": ["structure search with the learned potential PET-MAD and D3 (252 atoms): 569 s on 16 vCPUs (AMD EPYC).", "r²SCAN+rVV10 potentials and edges of a bulk crystal in our DFT code (6 atoms): 4 s on 16 vCPUs (AMD EPYC).", "HSE06 band edges of a bulk crystal in our DFT code (6 atoms): 6 s on 16 vCPUs (AMD EPYC).", "r²SCAN+rVV10 relaxation of a slab in our DFT code, 3 runs (108 to 252 atoms): 74 to 670 s each on 16 vCPUs (AMD EPYC, Intel Xeon).", "r²SCAN+rVV10 single point of a slab in our DFT code, 3 runs (108 to 252 atoms): 54 to 611 s each on 16 vCPUs (AMD EPYC, Intel Xeon)."]}